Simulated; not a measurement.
{"title": "F dissolved in Au, between its sites and at its vacancies", "series": ["F in elemental metals, at vacancies", "F in elemental metals, between the sites", "Light impurities in Au, at vacancies", "Light impurities in Au, between the sites"], "method": "Plane-wave PAW DFT in VASP 6.6.1, in a neutral periodic cell of the ideal crystal, of fixed size, with no spin–orbit coupling. The supercells have no spin, though PBEsol tested the guest's main structures for a moment. The learned potentials PET-MAD-S 1.6 and PET-OMat-S 1.0 proposed structures and shaped the optimiser's steps, and give none of the values. r²SCAN relaxed them with quicker settings: a coarse 2×2×2 k-mesh, a smearing of 0.2 eV, a cutoff of 400 eV, and softer PAW datasets, some with fewer semicore shells. Those also gave the guest's force constants, by central differences with the host held still. Its final energies are single points at 500 eV, with the recommended or harder datasets, on a 5×5×5 mesh in the coarse mesh's density (Harris's energy), extrapolated from a smearing of 0.1 eV to none. For those each structure was given any symmetry that it had within 0.1 Å, and stretched to those datasets' lattice, which was relaxed at 800 eV. r²SCAN+rVV10, PBEsol and RPBE gave single points at those structures on the coarse mesh, stretched to each one's own lattice (for r²SCAN+rVV10 only to first order, by the pressure), and take r²SCAN's correction for the mesh and its force constants. Each relaxed its own gases and elements.", "search": "Each potential relaxed the guest from starts all over the crystal and within 2.8 Å of each vacancy, and shook the lowest forms. r²SCAN screened the unlike low ones by single points, and relaxed the likeliest. A lower form can be missed, and the guest meets no other defect or guest. Twenty random cases were searched again, harder and from another seed but with the same potentials. They gave no lower interstitial, and one trap that was 0.04 eV lower. ", "definitions": "A solution energy is that of putting one guest atom in the crystal, in the lowest form found, and is positive where that costs energy. It's static unless it has the zero-point energies, of the guest and the gas alone. At a vacancy the guest may take the empty site or lie beside it, and the removed atom joins the host. A binding energy is that gained when an interstitial guest meets a vacancy that is already there. A solubility is the guests per host atom in equilibrium with 1 bar of each named gas, for an ideal gas and guests that don't meet. Above about −2 it only says how far the guest's activity must fall for the solution to be dilute, and any compound that the guest forms with the host would cap it. Values at a temperature count the guest's own harmonic vibrations and its equivalent places, but not the host's vibrations, expansion, melting or changes of phase, which can be worth a decade or two. A relaxation volume is the defect's swelling of the crystal at a fixed shape: the rise in the cell's pressure times its volume, over the bulk modulus for an even scaling of the perfect crystal. A free crystal's can differ much where the crystal is anisotropic or its atoms shift under pressure, and a small one even in sign. The strain energy is roughly what the even swelling would release, and hasn't been taken off.", "known_errors": "We found no sound measurement for this sort of guest and host, so these values are unchecked. In tests, a still finer mesh moved solution and binding energies by up to 0.07 eV (6%) in eight cases, harder datasets at 600 eV by up to 0.04 eV (1%) in six, and a self-consistent density moved five solution energies by up to 0.03 eV (1%). Seventeen metals' vacancies were within 3% of a second program's. The fine mesh's own correction can be 0.6 eV (20 to 60%), so the other methods, which borrow it, aren't wholly independent. The cell's size wasn't tested. Relaxation volumes come from the coarse mesh, and were up to 12% off for five interstitials, and probably about 20% for copper's vacancy, though one doubtful test gave 50%.", "doubts": ["Some of these results are doubtful; see the notes after them."], "host": {"name": "Au", "structure": "face-centred cubic", "space_group": "Fm-3m (225)", "r²SCAN lattice constants, Å": [4.127, 4.127, 4.127], "r²SCAN bulk modulus, under a uniform stretch with no relaxation, GPa": 154, "supercell": "108 sites, about 12 Å or more from their images"}, "forms": {"as an interstitial": {"solution energy, eV": {"from F₂ gas": {"static": {"r²SCAN": -0.2, "r²SCAN+rVV10": -0.16, "PBEsol": 0.44, "RPBE": 0.19}, "with zero-point energies": {"r²SCAN": -0.18, "r²SCAN+rVV10": -0.14, "PBEsol": 0.46, "RPBE": 0.21}}, "from HF, leaving H₂": {"static": {"r²SCAN": 2.62, "r²SCAN+rVV10": 2.66, "PBEsol": 3.24, "RPBE": 2.88}, "with zero-point energies": {"r²SCAN": 2.56, "r²SCAN+rVV10": 2.6, "PBEsol": 3.18, "RPBE": 2.83}}}, "agreement": "r²SCAN, r²SCAN+rVV10, PBEsol and RPBE put the static solution energy from F₂ gas from -0.20 to 0.44 eV, a spread of 320% of r²SCAN's value, and differ on its sign.", "log₁₀ of the solubility in this form": {"under F₂": {"100 °C": {"r²SCAN": -1.3, "r²SCAN+rVV10": -1.9, "PBEsol": -10.1, "RPBE": -6.7}, "400 °C": {"r²SCAN": -2.4, "r²SCAN+rVV10": -2.7, "PBEsol": -7.3, "RPBE": -5.4}, "800 °C": {"r²SCAN": -2.8, "r²SCAN+rVV10": -3.1, "PBEsol": -5.9, "RPBE": -4.7}}, "under HF and H₂": {"100 °C": {"r²SCAN": -38.8, "r²SCAN+rVV10": -39.3, "PBEsol": -47.2, "RPBE": -42.4}, "400 °C": {"r²SCAN": -23.3, "r²SCAN+rVV10": -23.6, "PBEsol": -28.0, "RPBE": -25.3}, "800 °C": {"r²SCAN": -16.0, "r²SCAN+rVV10": -16.2, "PBEsol": -19.0, "RPBE": -17.3}}}, "r²SCAN's lowest form": {"form": "The guest lies 1.78 Å from the nearest site, which is one of Au.", "guest's nearest atoms' distances, Å": {"Au": [2.26, 2.26, 2.26, 2.26]}, "guest's Bader charge, e": -0.68, "guest's Bader volume, Å³": 9.4, "quanta of the guest's vibrations, meV": [34, 34, 34], "relaxation volume, Å³": 18.4, "strain energy of the fixed cell, eV": 0.09, "atoms around the guest (x y z from it, Å)": "Au 1.30 1.30 1.30; Au -1.30 -1.30 1.30; Au 1.30 -1.30 -1.30; Au -1.30 1.30 -1.30; Au 1.02 1.02 -3.08; Au -1.02 -1.02 -3.08; Au 1.02 -1.02 3.08; Au -1.02 1.02 3.08; Au -3.08 1.02 1.02; Au 3.08 -1.02 1.02; Au 1.02 -3.08 1.02; Au -1.02 3.08 1.02; Au -3.08 -1.02 -1.02; Au 3.08 1.02 -1.02; Au 1.02 3.08 -1.02; Au -1.02 -3.08 -1.02"}}, "at a vacancy": {"lone vacancy's formation energy, eV": {"r²SCAN": 0.42, "r²SCAN+rVV10": 0.59, "PBEsol": 0.65, "RPBE": 0.27}, "solution energy, with the making of the vacancy, eV": {"from F₂ gas": {"static": {"r²SCAN": -1.13, "r²SCAN+rVV10": -1.13, "PBEsol": -0.65, "RPBE": -0.72}, "with zero-point energies": {"r²SCAN": -1.15, "r²SCAN+rVV10": -1.15, "PBEsol": -0.67, "RPBE": -0.74}}, "from HF, leaving H₂": {"static": {"r²SCAN": 1.7, "r²SCAN+rVV10": 1.69, "PBEsol": 2.15, "RPBE": 1.97}, "with zero-point energies": {"r²SCAN": 1.59, "r²SCAN+rVV10": 1.59, "PBEsol": 2.05, "RPBE": 1.87}}}, "binding energy, eV": {"static": {"r²SCAN": 1.35, "r²SCAN+rVV10": 1.56, "PBEsol": 1.74, "RPBE": 1.18}, "with zero-point energies": {"r²SCAN": 1.38, "r²SCAN+rVV10": 1.6, "PBEsol": 1.78, "RPBE": 1.22}}, "agreement": "r²SCAN, r²SCAN+rVV10, PBEsol and RPBE put the static binding energy from 1.18 to 1.74 eV, a spread of 41% of r²SCAN's value.", "log₁₀ of the vacancies per host atom that would trap half of the guests": {"100 °C": {"r²SCAN": -19.8, "r²SCAN+rVV10": -22.7, "PBEsol": -25.2, "RPBE": -17.6}, "400 °C": {"r²SCAN": -11.6, "r²SCAN+rVV10": -13.3, "PBEsol": -14.6, "RPBE": -10.4}, "800 °C": {"r²SCAN": -7.9, "r²SCAN+rVV10": -8.9, "PBEsol": -9.7, "RPBE": -7.1}}, "log₁₀ of the solubility in this form, with vacancies in equilibrium": {"under F₂": {"100 °C": {"r²SCAN": 12.8, "r²SCAN+rVV10": 12.8, "PBEsol": 6.3, "RPBE": 7.3}, "400 °C": {"r²SCAN": 6.1, "r²SCAN+rVV10": 6.1, "PBEsol": 2.5, "RPBE": 3.0}, "800 °C": {"r²SCAN": 3.1, "r²SCAN+rVV10": 3.1, "PBEsol": 0.8, "RPBE": 1.2}}, "under HF and H₂": {"100 °C": {"r²SCAN": -24.6, "r²SCAN+rVV10": -24.6, "PBEsol": -30.8, "RPBE": -28.4}, "400 °C": {"r²SCAN": -14.8, "r²SCAN+rVV10": -14.8, "PBEsol": -18.2, "RPBE": -16.9}, "800 °C": {"r²SCAN": -10.1, "r²SCAN+rVV10": -10.1, "PBEsol": -12.3, "RPBE": -11.5}}}, "in r²SCAN": {"form": "The guest is on a site of Au, 0.0 Å from its centre.", "guest's nearest atoms' distances, Å": {"Au": [2.89, 2.89, 2.89, 2.89, 2.89, 2.89, 2.89, 2.89, 2.89, 2.89, 2.89, 2.89]}, "guest's Bader charge, e": -0.68, "guest's Bader volume, Å³": 11.2, "quanta of the guest's vibrations, meV": [7, 7, 7], "relaxation volume, Å³": -6.0, "strain energy of the fixed cell, eV": 0.01, "atoms around the guest (x y z from it, Å)": "Au -2.04 -2.04 0.00; Au -2.04 2.04 0.00; Au 2.04 -2.04 0.00; Au 2.04 2.04 0.00; Au 0.00 -2.04 -2.04; Au 0.00 2.04 -2.04; Au -2.04 0.00 -2.04; Au 2.04 0.00 -2.04; Au 0.00 -2.04 2.04; Au 0.00 2.04 2.04; Au -2.04 0.00 2.04; Au 2.04 0.00 2.04"}}}, "notes_on_the_results": {"doubts": ["At the guest at the vacancy the guest is hardly held in one direction, so it was given a force constant of 0.3 eV/Å² there, and its entropy is rough."]}, "run_times": ["a perfect crystal, relaxed in r²SCAN in VASP, 3 runs (1 atoms): 52 to 102 s each on 32 vCPUs (AMD EPYC).", "a perfect crystal, relaxed in PBEsol in VASP, 2 runs (1 atoms): 42 to 45 s each on 32 vCPUs (AMD EPYC).", "a perfect crystal, relaxed in RPBE in VASP, 2 runs (1 atoms): 50 to 63 s each on 32 vCPUs (AMD EPYC).", "a perfect crystal, relaxed in r²SCAN+rVV10 in VASP, 2 runs (1 atoms): 89 to 118 s each on 32 vCPUs (AMD EPYC).", "a reference gas, relaxed in r²SCAN in VASP, with its vibrations, 3 runs (2 atoms): 197 to 355 s each on 16 vCPUs (AMD EPYC, Intel Xeon).", "a reference gas, relaxed in PBEsol in VASP, with its vibrations, 3 runs (2 atoms): 142 to 195 s each on 16 vCPUs (AMD EPYC, Intel Xeon).", "a reference gas, relaxed in RPBE in VASP, with its vibrations, 3 runs (2 atoms): 90 to 153 s each on 16 vCPUs (AMD EPYC).", "a reference gas, relaxed in r²SCAN+rVV10 in VASP, with its vibrations, 3 runs (2 atoms): 550 to 829 s each on 16 vCPUs (AMD EPYC).", "single points in r²SCAN and r²SCAN+rVV10 in VASP, with Bader charges by critic2, and r²SCAN's levels on the fine mesh, 5 runs (107 to 109 atoms): 1,828 to 2,955 s each on 32 vCPUs (AMD EPYC, Intel Xeon).", "a PBEsol single point in VASP, on the coarse mesh, 5 runs (107 to 109 atoms): 566 to 1,147 s each on 16 vCPUs (AMD EPYC, Intel Xeon).", "a RPBE single point in VASP, on the coarse mesh, 5 runs (107 to 109 atoms): 875 to 1,165 s each on 16 vCPUs (AMD EPYC).", "a search for forms and paths with the learned potential PET-MAD-S 1.6, which only proposes structures (109 atoms): 296 s on 8 vCPUs (AMD EPYC).", "a search for forms and paths with the learned potential PET-OMat-S 1.0, which only proposes structures (109 atoms): 334 s on 8 vCPUs (AMD EPYC).", "the choice of the next runs, with any further paths from the learned potential PET-MAD-S 1.6, 5 runs: 2 to 3 s each on 4 vCPUs (AMD EPYC, Intel Xeon).", "a r²SCAN single point in VASP, to screen a proposed structure, 7 runs (109 atoms): 679 to 1,775 s each on 16 vCPUs (AMD EPYC, Intel Xeon).", "a r²SCAN relaxation in VASP, with the guest's force constants, 2 runs (108 to 109 atoms): 1,521 to 2,453 s each on 32 vCPUs (AMD EPYC, Intel Xeon).", "a r²SCAN search for a saddle in VASP, with the guest's force constants and a descent to its ends, 3 runs (109 atoms): 2,942 to 6,359 s each on 32 vCPUs (AMD EPYC, Intel Xeon).", "PBEsol single points in VASP, with and without spin, 3 runs (108 to 109 atoms): 2,152 to 2,852 s each on 16 vCPUs (AMD EPYC, Intel Xeon).", "a search for single sites' forms with the learned potential PET-MAD-S 1.6, which only proposes structures (107 atoms): 309 s on 4 vCPUs (AMD EPYC).", "a search for single sites' forms with the learned potential PET-OMat-S 1.0, which only proposes structures (107 atoms): 146 s on 4 vCPUs (AMD EPYC).", "a r²SCAN relaxation in VASP (107 atoms): 1,010 s on 32 vCPUs (Intel Xeon).", "a search for the guest's forms at a vacancy with the learned potential PET-MAD-S 1.6, which only proposes structures (108 atoms): 162 s on 8 vCPUs (Intel Xeon).", "a search for the guest's forms at a vacancy with the learned potential PET-OMat-S 1.0, which only proposes structures (108 atoms): 169 s on 8 vCPUs (AMD EPYC)."]}